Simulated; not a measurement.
{"formula": "MgTa2O6", "space_group": "Pbcn", "property": "phonon spectrum", "method": {"name": "harmonic phonons by finite displacements in r²SCAN", "program": "The DFT code for the forces and phonopy 4.13 for the interpolation, with our own scripts for the force constants and sums", "known_error": "In our tests of r²SCAN on insulators without moments, the highest optical frequency at Γ, without any longitudinal shift, was typically 1.3% from the measured one (91 crystals) and the entropy at 298 K 1.2% (62), with nine in ten within about 6 and 4%, but one soft polar mode was 30% too low."}, "notes": ["The force constants are from frozen waves at 12 distinct wavevectors, on a superlattice that is at least 11 Å across.", "The LO–TO splitting is from Born charges and ε∞ found by perturbation theory with r²SCAN.", "The sums over the modes are given whether or not the crystal survives to each temperature, and leave out anharmonicity and thermal expansion.", "An instability between the calculated wavevectors could be missed, as could a weak one to a uniform strain.", "The Debye temperature is that of a Debye spectrum with the same mean frequency, and can lie far from the usual one, which rests on the sound waves.", "The dispersion's lines are in the reciprocal axes of the conventional cell, and run from Γ up to the wave that doubles the primitive cell. A point with * is interpolated, which is least sure for the lowest branches, and can make a real mode imaginary. At ζ = 0 the longitudinal modes have their shift for that direction. Only the lowest and the highest modes are listed, and … stands for the rest.", "Wavevectors q are in the reciprocal axes of the conventional cell.", "The values leave out spin–orbit coupling.", "The remaining notes are on the crystal's structure and ground state.", "In a wide-gap oxide of Ti, V, Nb, Ta, Mo or W, the gap in r²SCAN is typically 0 to 15% below the measured edge of absorption, by our tests."], "structure": {"cell": {"a": 14.19, "b": 5.713, "c": 5.038}, "sites": [["Mg", "4c", 0, 0.1606, 0.25], ["Ta", "8d", 0.1598, 0.3215, 0.7424], ["O", "8d", 0.0793, 0.1155, 0.5902], ["O", "8d", 0.0962, 0.3952, 0.0712], ["O", "8d", 0.2442, 0.3745, 0.4176]], "relaxed_in": "r²SCAN", "starting_structure": "a guess, made by putting other elements into another crystal's structure, and relaxing or resizing it with learned potentials"}, "values": {"has_imaginary_modes": false, "highest_frequency_cm-1": 914, "optical_frequencies_at_gamma_cm-1": [62, 64, 84, 98, 102, 112, 118, 119, 123, 137, 138, 157, 162, 163, 168, 177, 180, 182, 192, 197, 207, 212, 216, 221, 221, 227, 229, 238, 238, 251, 253, 255, 264, 265, 266, 270, 272, 287, 287, 289, 300, 307, 308, 317, 318, 321, 325, 328, 328, 332, 333, 342, 346, 346, 358, 365, 374, 383, 397, 406, 410, 412, 415, 417, 422, 429, 446, 448, 452, 463, 469, 471, 474, 476, 481, 514, 524, 527, 530, 535, 544, 545, 558, 572, 597, 601, 623, 629, 634, 636, 653, 688, 697, 718, 723, 735, 826, 830, 841, 859, 860, 868, 882, 910, 912], "frequencies_at_zone_boundary_cm-1": {"q = (1/2, 0, 0)": [37, 37, 40, 40, 63, 63, 100, 100, 115, 115, 120, 120, 138, 138, 159, 159, 173, 173, 176, 176, 183, 183, 203, 203, 218, 218, 218, 218, 232, 232, 240, 240, 244, 244, 265, 265, 268, 268, 274, 274, 292, 292, 300, 300, 304, 304, 315, 315, 322, 322, 330, 330, 337, 337, 343, 343, 360, 360, 376, 376, 387, 387, 411, 411, 414, 414, 426, 426, 448, 448, 451, 451, 466, 466, 475, 475, 479, 479, 525, 525, 534, 534, 545, 545, 545, 545, 598, 598, 614, 614, 630, 630, 647, 647, 692, 692, 730, 730, 826, 826, 835, 835, 865, 865, 883, 883, 911, 911], "q = (0, 1/2, 0)": [75, 75, 81, 81, 88, 88, 104, 104, 105, 105, 125, 125, 152, 152, 162, 162, 163, 163, 175, 175, 176, 176, 203, 203, 223, 223, 232, 232, 239, 239, 247, 247, 258, 258, 263, 263, 276, 276, 277, 277, 282, 282, 304, 304, 307, 307, 318, 318, 318, 318, 341, 341, 345, 345, 353, 353, 376, 376, 387, 387, 394, 394, 398, 398, 412, 412, 418, 418, 432, 432, 445, 445, 455, 455, 455, 455, 477, 477, 524, 524, 546, 546, 554, 554, 562, 562, 571, 571, 625, 625, 649, 649, 664, 664, 665, 665, 734, 734, 771, 771, 826, 826, 875, 875, 893, 893, 908, 908], "q = (1/2, 1/2, 0)": [77, 77, 79, 79, 87, 87, 103, 103, 106, 106, 125, 125, 155, 155, 156, 156, 167, 167, 173, 173, 176, 176, 203, 203, 221, 221, 236, 236, 240, 240, 248, 248, 250, 250, 270, 270, 273, 273, 282, 282, 282, 282, 290, 290, 312, 312, 317, 317, 322, 322, 338, 338, 352, 352, 354, 354, 369, 369, 389, 389, 393, 393, 399, 399, 411, 411, 419, 419, 431, 431, 445, 445, 454, 454, 458, 458, 481, 481, 520, 520, 548, 548, 550, 550, 566, 566, 570, 570, 626, 626, 648, 648, 659, 659, 673, 673, 729, 729, 775, 775, 826, 826, 875, 875, 893, 893, 908, 908], "q = (0, 0, 1/2)": [84, 84, 85, 85, 87, 87, 98, 98, 118, 118, 132, 132, 140, 140, 147, 147, 174, 174, 176, 176, 184, 184, 191, 191, 222, 222, 224, 224, 241, 241, 244, 244, 253, 253, 256, 256, 274, 274, 275, 275, 284, 284, 300, 300, 316, 316, 322, 322, 325, 325, 338, 338, 347, 347, 355, 355, 357, 357, 372, 372, 372, 372, 392, 392, 403, 403, 413, 413, 440, 440, 451, 451, 457, 457, 461, 461, 502, 502, 511, 511, 512, 512, 518, 518, 564, 564, 584, 584, 613, 613, 633, 633, 690, 690, 716, 716, 745, 745, 770, 770, 847, 847, 857, 857, 887, 887, 895, 895], "q = (1/2, 0, 1/2)": [84, 84, 84, 84, 92, 92, 92, 92, 125, 125, 125, 125, 144, 144, 144, 144, 175, 175, 175, 175, 188, 188, 188, 188, 222, 222, 222, 222, 242, 242, 242, 242, 255, 255, 255, 255, 276, 276, 276, 276, 289, 289, 289, 289, 319, 319, 319, 319, 336, 336, 336, 336, 348, 348, 348, 348, 365, 365, 365, 365, 382, 382, 382, 382, 410, 410, 410, 410, 444, 444, 444, 444, 460, 460, 460, 460, 506, 506, 506, 506, 516, 516, 516, 516, 572, 572, 572, 572, 625, 625, 625, 625, 700, 700, 700, 700, 761, 761, 761, 761, 851, 851, 851, 851, 892, 892, 892, 892], "q = (0, 1/2, 1/2)": [102, 102, 102, 102, 105, 105, 105, 105, 121, 121, 121, 121, 134, 134, 134, 134, 181, 181, 181, 181, 197, 197, 197, 197, 223, 223, 223, 223, 240, 240, 240, 240, 258, 258, 258, 258, 279, 279, 279, 279, 298, 298, 298, 298, 322, 322, 322, 322, 340, 340, 340, 340, 353, 353, 353, 353, 378, 378, 378, 378, 386, 386, 386, 386, 413, 413, 413, 413, 446, 446, 446, 446, 458, 458, 458, 458, 493, 493, 493, 493, 499, 499, 499, 499, 581, 581, 581, 581, 609, 609, 609, 609, 716, 716, 716, 716, 753, 753, 753, 753, 847, 847, 847, 847, 890, 890, 890, 890], "q = (1/2, 1/2, 1/2)": [102, 102, 102, 102, 105, 105, 105, 105, 120, 120, 120, 120, 134, 134, 134, 134, 182, 182, 182, 182, 195, 195, 195, 195, 224, 224, 224, 224, 240, 240, 240, 240, 261, 261, 261, 261, 276, 276, 276, 276, 298, 298, 298, 298, 324, 324, 324, 324, 338, 338, 338, 338, 356, 356, 356, 356, 374, 374, 374, 374, 389, 389, 389, 389, 412, 412, 412, 412, 446, 446, 446, 446, 458, 458, 458, 458, 494, 494, 494, 494, 499, 499, 499, 499, 581, 581, 581, 581, 609, 609, 609, 609, 715, 715, 715, 715, 754, 754, 754, 754, 847, 847, 847, 847, 890, 890, 890, 890]}, "dispersion_cm-1": {"(ζ, 0, 0)": {"ζ = 0": [0, 0, 0, 62, 64, 83, 98, 102, 112, 118, 119, 123, 137, 138, 157, 161, 163, "…", 868, 882, 884, 910, 912], "ζ = 1/4*": [19, 21, 32, 53, 57, 87, 90, 107, 108, 119, 119, 121, 137, 138, 158, "…", 867, 883, 884, 910, 912], "ζ = 1/2": [37, 37, 40, 40, 63, 63, 100, 100, 115, 115, 120, 120, 138, 138, 159, 159, 173, 173, 176, 176, 183, 183, 203, 203, 218, 218, 218, 218, 232, 232, "…", 826, 826, 835, 835, 865, 865, 883, 883, 911, 911]}, "(0, ζ, 0)": {"ζ = 0": [0, 0, 0, 62, 64, 83, 98, 102, 115, 118, 119, 123, 137, 138, 157, 161, 163, "…", 868, 882, 889, 910, 912], "ζ = 1/4*": [43, 48, 64, 69, 72, 77, 104, 111, 114, 114, 115, 123, 146, 149, 156, "…", 883, 886, 889, 909, 910], "ζ = 1/2": [75, 75, 81, 81, 88, 88, 104, 104, 105, 105, 125, 125, 152, 152, 162, 162, 163, 163, 175, 175, 176, 176, 203, 203, 223, 223, 232, 232, 239, 239, "…", 771, 771, 826, 826, 875, 875, 893, 893, 908, 908]}, "(0, 0, ζ)": {"ζ = 0": [0, 0, 0, 62, 64, 83, 98, 102, 112, 118, 119, 123, 137, 140, 157, 161, 167, "…", 860, 868, 904, 910, 912], "ζ = 1/4": [54, 57, 73, 73, 82, 89, 97, 110, 115, 126, 127, 131, 132, 132, 138, "…", 869, 876, 878, 904, 913], "ζ = 1/2": [84, 84, 85, 85, 87, 87, 98, 98, 117, 117, 132, 132, 140, 140, 147, 147, 174, 174, 176, 176, 184, 184, 191, 191, 222, 222, 224, 224, 241, 241, "…", 770, 770, 847, 847, 857, 857, 887, 887, 895, 895]}}, "density_of_states": {"bin_width_cm-1": 50, "percent_of_modes": [0, 5, 8, 8, 8, 10, 10, 9, 6, 7, 5, 4, 4, 2, 3, 2, 2, 4, 1]}, "mean_frequency_cm-1": 392, "mean_frequency_by_element_cm-1": {"Mg": 306, "Ta": 182, "O": 477}, "debye_temperature_of_the_mean_frequency_K": 753, "widest_gap_cm-1": 0, "zero_point_energy_meV_per_atom": 73.0, "vibrational_free_energy_meV_per_atom": {"50 K": 73, "100 K": 72, "200 K": 64, "298 K": 49, "600 K": -31, "1000 K": -191}, "vibrational_entropy_J_per_K_mol_atoms": {"50 K": 1.0, "100 K": 3.9, "200 K": 11.1, "298 K": 17.6, "600 K": 32.2, "1000 K": 44.2}, "isochoric_heat_capacity_J_per_K_mol_atoms": {"50 K": 2.2, "100 K": 6.8, "200 K": 14.2, "298 K": 18.3, "600 K": 22.8, "1000 K": 24.1}, "isochoric_specific_heat_at_298_K_J_per_g_K": 0.342, "mean_on_site_force_constant_N_per_m": {"Mg": 145, "Ta": 578, "O": 254}, "rms_displacement_along_one_axis_at_298_K_Å": {"Mg": 0.074, "Ta": 0.057, "O": 0.073}, "rms_displacement_along_one_axis_at_0_K_Å": {"Mg": 0.05, "Ta": 0.027, "O": 0.053}, "rms_displacement_by_axis_at_298_K_Å": {"Mg": {"a": 0.075, "b": 0.077, "c": 0.07}, "Ta": {"a": 0.057, "b": 0.058, "c": 0.054}, "O": {"a": 0.074, "b": 0.075, "c": 0.071}}}, "ground_state": {"method": "r²SCAN", "program": "dft", "energy_above_hull_meV_per_atom": 0, "magnetic_order": "none"}, "notes_on_the_results": {"notes": ["The optical frequencies at Γ are without the shift of the longitudinal modes, which takes none above the highest.", "The zone's boundary is listed only where a wave doubles the cell. The softest mode there has 77% of its kinetic energy on Ta and 19% on O, and moves the atoms mostly along b.", "The spectrum has no gap wider than 6 cm⁻¹."]}, "run_times": {"this_property": ["r²SCAN single point (36 atoms, 32 k-points): 28 s on 4 vCPUs (AMD EPYC).", "r²SCAN single point, 126 runs: from 12 s (36 atoms, 32 k-points) to 54 s (72 atoms, 16 k-points) on 16 vCPUs (AMD EPYC), summing to 64 min.", "r²SCAN single point, 56 runs (144 atoms): from 36 s to 3.2 min (both of those: 2×2×2 k-mesh) on 16 vCPUs, summing to 53 min.", "r²SCAN DFPT permittivity and Born charges with their ground state (36 atoms, 24 k-points, further k-points of its own for the field's response): 24 s on 16 vCPUs (AMD EPYC).", "phonopy, phonon spectrum and thermal properties from given force constants (36 atoms): 9 s on 4 vCPUs (AMD EPYC).", "phonopy, phonon density of states from given force constants (36 atoms): 4 s on 4 vCPUs (AMD EPYC).", "phonopy, phonon dispersion from given force constants (36 atoms): 3 s on 4 vCPUs (AMD EPYC).", "Together these used 31 vCPU-hours."]}}